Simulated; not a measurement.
{"series": "Pairs of As on a site of Si with a defect between the sites in silicon, at the charge +2", "what_changes": "the partner", "about": "These values are gathered from the members' own records, and the series may have further members that aren't given here. A pair of members is compared in the methods that have both. The methods disagree on it if two put it in opposite orders, each by more than any stated margin, and it's otherwise too close to tell if one is within that margin. Signs are counted likewise. A percentage is null where the mean size is within the margin. Agreement between methods doesn't show that they're right.", "quantities": [{"quantity": "the relaxation volume with the Fermi level tied to the conduction band's edge, in Å³", "methods_and_checks": ["Plane-wave PAW DFT, from supercells' stresses, with each method on its own lattice. Against measurements, and as a share of their mean size, HSE06 missed the volumes of 12 dopants in Si, Ge, GaAs and diamond by 20% on average, the pressure shifts of 16 levels in Si, Ge, GaAs and InP by 19%, and the traceless dipoles of 6 defects in Si and diamond by 26%, with every clear sign right. Most of those levels' shifts are largely the band's own. No other host was checked, and so no oxide or nitride."], "members": [{"member": "an interstitial Cl", "note": "In the search this pair lay above its separated parts at every Fermi level, so it isn't bound, and would last only while they can't move.", "HSE06": 17.4, "DD-r²SCAN": 18.0, "r²SCAN": 18.1}, {"member": "an interstitial F", "note": "In the search this pair lay above its separated parts at every Fermi level, so it isn't bound, and would last only while they can't move.", "HSE06": 10.3, "DD-r²SCAN": 10.2, "r²SCAN": 10.2}, {"member": "an interstitial N", "note": "In the search this pair lay above its separated parts at every Fermi level, so it isn't bound, and would last only while they can't move.", "HSE06": 2.5, "DD-r²SCAN": 2.8, "r²SCAN": 2.9}], "agreement": {"margin": 0.7, "all methods": {"on_each_member's_sign": {"agree": 3, "disagree": 0}, "on_each_pair's_order": {"agree": 3, "disagree": 0}}, "DD-r²SCAN against HSE06": {"on_each_member's_sign": {"agree": 3, "disagree": 0}, "on_each_pair's_order": {"agree": 3, "disagree": 0}, "mean_difference": 0.267, "mean_absolute_difference_as_percent_of_the_mean_size": 3.3, "mean_absolute_difference_in_changes_between_members_as_percent_of_their_mean_size": 4.7}, "r²SCAN against HSE06": {"on_each_member's_sign": {"agree": 3, "disagree": 0}, "on_each_pair's_order": {"agree": 3, "disagree": 0}, "mean_difference": 0.333, "mean_absolute_difference_as_percent_of_the_mean_size": 4.0, "mean_absolute_difference_in_changes_between_members_as_percent_of_their_mean_size": 5.4}}}]}